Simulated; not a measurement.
{"formula": "Ag11Sb3", "space_group": "Amm2", "property": "Bader charges", "method": {"name": "r²SCAN, with Bader's analysis of the density", "program": "our DFT code", "known_error": "In our tests on over 100 crystals, our DFT code's and VASP's mean charges of an element differed by 0.01 e in the median, and by about 0.3 e at most, in perchlorates, where our DFT code's match a calculation with all the electrons."}, "notes": ["Sites are numbered by element in the order of the structure's list, and are given only where an element's atoms differ by 0.05 e or more.", "A Bader charge is not an oxidation state: in a salt it's usually smaller, and in an alloy it also counts how the atoms share the space.", "Our own script averages the atoms' charges, and gives any maximum of the density on a bond between two like atoms of a non-metal or metalloid to those atoms.", "Electrons between the atoms, as in an electride, count as an atom's unless the density has a maximum there.", "The values leave out spin–orbit coupling."], "structure": {"cell": {"a": 4.823, "b": 21.146, "c": 5.237}, "sites": [["Ag", "2a", 0, 0, 0], ["Ag", "4d", 0, 0.0719, 0.4821], ["Ag", "4d", 0, 0.2147, 0.4819], ["Ag", "4e", 0.5, 0.0729, 0.1693], ["Ag", "4e", 0.5, 0.1477, 0.6464], ["Ag", "4e", 0.5, 0.2157, 0.1535], ["Sb", "2b", 0.5, 0, 0.6514], ["Sb", "4d", 0, 0.1433, 0.9897]], "relaxed_in": "r²SCAN", "starting_structure": "a guess, made by putting other elements into another crystal's structure, and relaxing or resizing it with learned potentials"}, "values": {"mean_charges_e": {"Ag": 0.01, "Sb": -0.05}, "charges_of_unlike_sites_e": {"Ag1": 0.04, "Ag2": 0.02, "Ag3": 0.03, "Ag4": 0.02, "Ag5": 0.01, "Ag6": -0.02}, "mean_basin_volumes_Å3": {"Ag": 17.9, "Sb": 23.3}}, "ground_state": {"method": "r²SCAN", "program": "our DFT code", "energy_above_hull_meV_per_atom": 39, "magnetic_order": "none"}, "run_times": {"this_property": ["Our DFT code, r²SCAN single point with Bader charges (14 atoms, 320 k-points): 22 s on 16 vCPUs (AMD EPYC)."]}}